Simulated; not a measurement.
{"material": "Fm-3m NaI(110) on I-42m Ag₂ZnSnS₄(110)", "family": "junctions of semiconductors and insulators", "design": {"substrate": "Ag2ZnSnS4", "film": "NaI", "fit": 1}, "method": "One abrupt interface between two stoichiometric slabs in vacuum, at 0 K, with the film strained to the substrate. Each crystal was relaxed beforehand in r²SCAN+rVV10 in VASP. The learned potential PET-MAD ranked its faces and endings, and with D3 chose the arrangement, and but for a ferromagnet set the film's thinning and inner displacements and each slab's far face, which DFT holds as they are. r²SCAN+rVV10 in our DFT code (PAW, 480 eV, dipole correction) relaxed up to 6 Å on each side of the interface, and the same atoms of each slab alone, for up to three pairs of endings. The values are those of the pair with the highest work of separation less what its two cuts cost in the potential. Band edges are those of the unstrained bulk crystals in HSE06, plus any spin–orbit shift from r²SCAN in VASP, lined up by the atoms' potentials in each slab's middle, and followed to the interface along any field there.", "check_against_measurements": {"summary": "The valence offsets were compared with published measurements on 103 pairs, whatever face was measured, and the conduction offsets on 40, many of them derived from measured gaps. They were 0.91 and 0.93 eV off (root mean square). Half of the valence offsets were within 0.38 eV, but 19 missed by over 1 eV, and the worst by 3.9 eV. Sorted afterwards, those with a face that is said to be made neutral by a partly filled plane, or with a warning of a field, did no better than predicting no change, and those with a gap of over 6 eV were about 1.2 eV off. The work and the dipole are unchecked. About a fifth of the library was added after this comparison: most of its magnets, ordered alloys and semimetals, every crystal of over 24 atoms, and those with Pr, Nd or a noble gas.", "properties": {"valence offset": {"bar": "missed, with a mean error in a change of 0.92 eV, against a bar of 0.35 and 1.76 for predicting no change", "least_change_taken_as_resolved": "0.95 eV"}, "conduction offset": {"bar": "missed, with a mean error in a change of 0.70 eV, against a bar of 0.35 and 1.42 for predicting no change", "least_change_taken_as_resolved": "0.95 eV"}}}, "known_limit": "An outer plane is only partly filled on Ag₂ZnSnS₄(110) (which keeps AgS of a plane of Ag₂S₂). Such a face's bare levels may be far from a real surface's, and so may the line-up where the crystals hardly bond. The comparison with measurements didn't count these among its partly filled polar planes. Our DFT code often warns that a k-mesh, which is shifted off Γ, lacks the crystal's symmetry. For 107 bulk crystals with that warning, the HSE06 gaps were within 0.1 eV of VASP's. Its effect on the slabs is untested.", "warnings": ["Nothing tests whether the two crystals would react, or whether this interface could be grown. Other faces, endings or oxygen contents can give very different values."], "substrate": {"formula": "Ag2ZnSnS4", "space_group": "I-42m", "lattice_lengths_A": [5.451, 5.451, 12.152], "face": "(110)", "cells_in_the_ending": 1, "outer_planes_before_relaxing": "AgS, ZnSnS₂ at 2.0 Å", "hse06_gap_eV": 1.32, "spin_orbit_coupling_included": true, "bare_ionisation_energy_eV": 6.52, "bare_electron_affinity_eV": 5.2}, "film": {"formula": "NaI", "space_group": "Fm-3m", "lattice_lengths_A": [6.381, 6.381, 6.381], "face": "(110)", "cells_in_the_ending": 1, "outer_planes_before_relaxing": "NaI, NaI at 2.3 Å", "hse06_gap_eV": 4.47, "spin_orbit_coupling_included": true, "bare_ionisation_energy_eV": 6.06, "bare_electron_affinity_eV": 1.59}, "fit": "5 cells of NaI(110) on 3 of Ag₂ZnSnS₄(110), with [1-12] along [1-10], in 140.5 Å² and 224 atoms; the film is strained by +2.4% and −4.6% in the plane and +1.8% along its normal", "values": {"valence_offset_eV": -0.5, "conduction_offset_eV": 2.65, "work_of_separation_J_per_m2": 0.51, "shortest_distance_across_A": 2.64, "interface_dipole_eV": -0.96, "alignment": "straddling (type I), with the lower conduction edge in Ag₂ZnSnS₄ and the higher valence edge in Ag₂ZnSnS₄"}, "standard_errors": {}, "definitions": {"valence_offset_eV": "The film's valence edge less the substrate's.", "conduction_offset_eV": "The film's conduction edge less the substrate's.", "work_of_separation_J_per_m2": "The energy to part the interface into two relaxed slabs, with the film still strained.", "shortest_distance_across_A": "The shortest distance between an atom of the substrate and one of the film.", "interface_dipole_eV": "How far joining raises the film's levels against the substrate's, from where a common vacuum level puts them."}, "search": ["the learned potential PET-MAD, with D3's dispersion, relaxed 32 placings, and has a work of separation of 0.51 J/m² for this one", "Ag₂ZnSnS₄ ends, before relaxing and in one cell of its face, in AgS, ZnSnS₂ at 2.0 Å", "NaI ends, before relaxing and in one cell of its face, in NaI, NaI at 2.3 Å"], "other_endings": [], "bonding": "shortest distance across 2.64 Å (Na–S, the film's atom first); contacts within 1.17 times their covalent radii and 0.7 Å of both atoms' shortest: Na–S 4.3 per nm² at 2.64–3.11 Å, I–Ag 3.6 per nm² at 2.69–2.95 Å", "structure": {"cell_A": [[4.129, 6.509, 0.0], [-17.457, 6.509, 0.0], [0.0, 0.0, 56.0]], "symbols": "S Ag Zn Sn S S S Ag Ag S Zn Sn S S S Ag Ag S Zn Sn S S S Ag Ag S Zn Sn S S S Ag Ag S Zn Sn S S S Ag Ag S Zn Sn S S Ag S S Ag Zn Sn S S S Ag Ag S Zn Sn S S S Ag Ag S Zn Sn S S S Ag Ag S Zn Sn S S S Ag Ag S Zn Sn S S S Ag Ag S Zn Sn S S Ag S S Ag Zn Sn S S S Ag Ag S Zn Sn S S S Ag Ag S Zn Sn S S S Ag Ag S Zn Sn S S S Ag Ag S Zn Sn S S S Ag Ag S Zn Sn S S Ag S Na I Na I Na I Na I Na I Na I Na I Na I Na I Na I Na I Na I Na I Na I Na I Na I Na I Na I Na I Na I Na I Na I Na I Na I Na I Na I Na I Na I Na I Na I Na I Na I Na I Na I Na I Na I Na I Na I Na I Na I", "substrate_atoms": 144, "positions_from_the_learned_potential_A": [[-12.37, 12.12, 7.43], [-14.34, 5.73, 8.29], [-8.48, 9.8, 10.05], [-17.33, 6.49, 9.42], [-12.42, 5.53, 9.61], [-10.39, 8.91, 9.28], [-6.94, 8.99, 11.5], [-11.6, 9.78, 11.31], [-13.93, 6.43, 11.48], [-12.21, 12.24, 11.54], [-13.33, 13.02, 13.43], [-8.2, 9.76, 13.43], [-10.44, 8.84, 13.43], [-12.45, 5.67, 13.43], [-12.15, 12.27, 15.3], [-13.86, 6.51, 15.35], [-11.79, 9.76, 15.35], [-7.02, 9.01, 15.4], [-8.2, 9.76, 17.28], [-13.33, 13.02, 17.28], [-12.5, 5.59, 17.28], [-10.38, 8.93, 17.28], [-7.02, 9.01, 19.16], [-11.79, 9.76, 19.21], [-13.86, 6.51, 19.21], [-12.15, 12.27, 19.26], [-13.33, 13.02, 21.13], [-8.2, 9.76, 21.13], [-10.44, 8.84, 21.13], [-12.45, 5.67, 21.13], [-12.15, 12.27, 23.01], [-13.86, 6.51, 23.06], [-11.79, 9.76, 23.06], [-7.02, 9.01, 23.11], [-8.2, 9.76, 24.99], [-13.33, 13.02, 24.99], [-12.5, 5.59, 24.99], [-10.38, 8.93, 24.99], [-7.01, 8.87, 26.75], [-11.79, 9.72, 27.0], [-13.73, 6.44, 27.12], [-12.15, 12.25, 26.98], [-10.56, 6.5, 28.45], [-8.1, 9.59, 28.79], [-10.4, 8.73, 28.87], [-12.48, 5.49, 29.1], [-8.79, 3.6, 30.66], [-6.89, 8.95, 30.66], [-2.11, 5.61, 7.43], [0.05, 5.73, 8.29], [1.78, 3.29, 10.05], [-2.94, 6.49, 9.42], [1.97, 5.53, 9.61], [-0.13, 2.4, 9.28], [-14.13, 8.99, 11.5], [-1.34, 3.27, 11.31], [0.46, 6.43, 11.48], [-1.95, 5.74, 11.54], [-3.07, 6.51, 13.43], [-15.39, 9.76, 13.43], [-0.17, 2.34, 13.43], [1.94, 5.67, 13.43], [-1.88, 5.76, 15.3], [0.53, 6.51, 15.35], [-1.53, 3.25, 15.35], [-14.21, 9.01, 15.4], [-15.39, 9.76, 17.28], [-3.07, 6.51, 17.28], [1.89, 5.59, 17.28], [-0.12, 2.42, 17.28], [-14.21, 9.01, 19.16], [-1.53, 3.25, 19.21], [0.53, 6.51, 19.21], [-1.88, 5.76, 19.26], [-3.07, 6.51, 21.13], [-15.39, 9.76, 21.13], [-0.17, 2.34, 21.13], [1.94, 5.67, 21.13], [-1.88, 5.76, 23.01], [0.53, 6.51, 23.06], [-1.53, 3.25, 23.06], [-14.21, 9.01, 23.11], [-15.39, 9.76, 24.99], [-3.07, 6.51, 24.99], [1.89, 5.59, 24.99], [-0.12, 2.42, 24.99], [-14.19, 8.95, 26.75], [-1.57, 3.33, 26.88], [0.74, 6.4, 27.18], [-1.89, 5.83, 27.02], [3.75, 6.55, 28.46], [-15.35, 9.51, 28.8], [-0.24, 2.29, 28.79], [1.93, 5.42, 29.21], [-12.15, 9.17, 30.68], [-14.27, 8.13, 30.35], [-9.3, 5.61, 7.43], [-7.15, 5.73, 8.29], [-5.41, 3.29, 10.05], [-10.14, 6.49, 9.42], [-5.22, 5.53, 9.61], [-3.19, 8.91, 9.28], [-3.87, 2.48, 11.5], [-8.53, 3.27, 11.31], [-6.73, 6.43, 11.48], [-9.14, 5.74, 11.54], [-10.26, 6.51, 13.43], [-5.13, 3.25, 13.43], [-3.24, 8.84, 13.43], [-5.25, 5.67, 13.43], [-9.08, 5.76, 15.3], [-6.66, 6.51, 15.35], [-4.6, 9.76, 15.35], [-3.95, 2.51, 15.4], [-5.13, 3.25, 17.28], [-10.26, 6.51, 17.28], [-5.31, 5.59, 17.28], [-3.19, 8.93, 17.28], [-3.95, 2.51, 19.16], [-4.6, 9.76, 19.21], [-6.66, 6.51, 19.21], [-9.08, 5.76, 19.26], [-10.26, 6.51, 21.13], [-5.13, 3.25, 21.13], [-3.24, 8.84, 21.13], [-5.25, 5.67, 21.13], [-9.08, 5.76, 23.01], [-6.66, 6.51, 23.06], [-4.6, 9.76, 23.06], [-3.95, 2.51, 23.11], [-5.13, 3.25, 24.99], [-10.26, 6.51, 24.99], [-5.31, 5.59, 24.99], [-3.19, 8.93, 24.99], [-3.92, 2.41, 26.77], [-4.64, 9.7, 26.93], [-6.44, 6.37, 27.21], [-9.03, 5.73, 26.94], [-3.44, 6.65, 28.51], [-5.02, 3.04, 28.84], [-3.25, 8.89, 28.89], [-5.23, 5.47, 29.25], [-1.64, 2.54, 30.87], [-4.0, 1.82, 30.56], [-8.44, 4.09, 48.34], [-7.3, 9.3, 48.57], [-12.35, 4.74, 46.33], [-9.36, 6.04, 46.21], [-8.45, 4.09, 43.95], [-7.3, 9.3, 43.95], [-12.35, 4.74, 41.65], [-9.37, 6.04, 41.65], [-8.45, 4.09, 39.36], [-7.3, 9.3, 39.36], [-12.33, 4.75, 37.05], [-9.34, 6.08, 37.04], [-8.47, 4.13, 34.78], [-7.23, 9.31, 34.79], [-11.99, 4.67, 32.19], [-9.19, 6.04, 32.1], [-2.47, 6.69, 48.34], [-5.46, 5.39, 48.57], [-6.38, 7.35, 46.33], [-3.4, 8.64, 46.21], [-2.48, 6.69, 43.95], [-5.46, 5.39, 43.95], [-6.38, 7.34, 41.65], [-3.4, 8.64, 41.65], [-2.48, 6.69, 39.36], [-5.46, 5.39, 39.36], [-6.37, 7.37, 37.1], [-3.41, 8.66, 37.13], [-2.48, 6.65, 34.92], [-5.48, 5.37, 34.86], [-6.28, 7.23, 32.59], [-3.37, 8.58, 32.78], [-0.63, 2.79, 48.34], [-3.62, 1.49, 48.57], [-4.54, 3.44, 46.33], [-1.56, 4.74, 46.21], [-0.64, 2.79, 43.95], [-3.62, 1.48, 43.95], [-4.54, 3.44, 41.65], [-1.56, 4.74, 41.65], [-0.64, 2.79, 39.36], [-3.62, 1.48, 39.36], [-4.57, 3.39, 37.11], [-1.58, 4.7, 37.11], [-0.79, 2.77, 34.74], [-3.66, 1.41, 34.82], [-4.61, 3.39, 32.69], [-1.66, 4.84, 32.48], [-12.12, 11.9, 48.34], [2.35, 4.09, 48.57], [1.43, 6.05, 46.33], [0.28, 0.83, 46.21], [-12.12, 11.9, 43.95], [2.35, 4.09, 43.95], [1.43, 6.04, 41.65], [0.28, 0.83, 41.65], [-12.12, 11.9, 39.36], [2.35, 4.09, 39.36], [1.4, 6.02, 37.09], [0.29, 0.84, 37.04], [-12.37, 11.79, 34.84], [2.16, 4.07, 34.75], [1.12, 6.09, 32.1], [-0.13, 0.62, 32.51], [-10.28, 7.99, 48.34], [-13.27, 6.69, 48.57], [-14.19, 8.65, 46.33], [-11.2, 9.95, 46.21], [-10.29, 7.99, 43.95], [-13.27, 6.69, 43.95], [-14.19, 8.64, 41.65], [-11.2, 9.95, 41.65], [-10.29, 7.99, 39.36], [-13.27, 6.69, 39.36], [-14.16, 8.63, 37.04], [-11.18, 9.97, 37.07], [-10.15, 8.06, 34.68], [-13.02, 6.76, 34.74], [-14.82, 8.3, 32.92], [-10.78, 10.36, 32.68]], "relaxed_positions_A": [[-12.37, 12.12, 7.43], [-14.34, 5.73, 8.29], [-8.48, 9.8, 10.05], [-17.33, 6.49, 9.42], [-12.42, 5.53, 9.61], [-10.39, 8.91, 9.28], [-6.94, 8.99, 11.5], [-11.6, 9.78, 11.31], [-13.93, 6.43, 11.48], [-12.21, 12.24, 11.54], [-13.33, 13.02, 13.43], [-8.2, 9.76, 13.43], [-10.44, 8.84, 13.43], [-12.45, 5.67, 13.43], [-12.15, 12.27, 15.3], [-13.86, 6.51, 15.35], [-11.79, 9.76, 15.35], [-7.02, 9.01, 15.4], [-8.2, 9.76, 17.28], [-13.33, 13.02, 17.28], [-12.5, 5.59, 17.28], [-10.38, 8.93, 17.28], [-7.02, 9.01, 19.16], [-11.79, 9.76, 19.21], [-13.86, 6.51, 19.21], [-12.15, 12.27, 19.26], [-13.33, 13.02, 21.13], [-8.2, 9.76, 21.13], [-10.44, 8.84, 21.13], [-12.45, 5.67, 21.13], [-12.15, 12.27, 23.01], [-13.86, 6.51, 23.06], [-11.79, 9.76, 23.06], [-7.02, 9.01, 23.11], [-8.2, 9.76, 24.99], [-13.33, 13.02, 24.99], [-12.5, 5.59, 24.99], [-10.38, 8.93, 24.99], [-7.0, 8.85, 26.75], [-11.77, 9.71, 27.01], [-13.74, 6.44, 27.11], [-12.15, 12.25, 26.97], [-10.54, 6.48, 28.49], [-8.1, 9.58, 28.78], [-10.4, 8.72, 28.88], [-12.47, 5.48, 29.08], [-8.78, 3.63, 30.63], [-6.86, 8.96, 30.65], [-2.11, 5.61, 7.43], [0.05, 5.73, 8.29], [1.78, 3.29, 10.05], [-2.94, 6.49, 9.42], [1.97, 5.53, 9.61], [-0.13, 2.4, 9.28], [-14.13, 8.99, 11.5], [-1.34, 3.27, 11.31], [0.46, 6.43, 11.48], [-1.95, 5.74, 11.54], [-3.07, 6.51, 13.43], [-15.39, 9.76, 13.43], [-0.17, 2.34, 13.43], [1.94, 5.67, 13.43], [-1.88, 5.76, 15.3], [0.53, 6.51, 15.35], [-1.53, 3.25, 15.35], [-14.21, 9.01, 15.4], [-15.39, 9.76, 17.28], [-3.07, 6.51, 17.28], [1.89, 5.59, 17.28], [-0.12, 2.42, 17.28], [-14.21, 9.01, 19.16], [-1.53, 3.25, 19.21], [0.53, 6.51, 19.21], [-1.88, 5.76, 19.26], [-3.07, 6.51, 21.13], [-15.39, 9.76, 21.13], [-0.17, 2.34, 21.13], [1.94, 5.67, 21.13], [-1.88, 5.76, 23.01], [0.53, 6.51, 23.06], [-1.53, 3.25, 23.06], [-14.21, 9.01, 23.11], [-15.39, 9.76, 24.99], [-3.07, 6.51, 24.99], [1.89, 5.59, 24.99], [-0.12, 2.42, 24.99], [-14.18, 8.94, 26.74], [-1.56, 3.33, 26.89], [0.74, 6.4, 27.18], [-1.88, 5.83, 27.01], [3.77, 6.54, 28.47], [-15.34, 9.51, 28.78], [-0.23, 2.29, 28.8], [1.94, 5.41, 29.2], [-12.15, 9.16, 30.68], [-14.27, 8.12, 30.33], [-9.3, 5.61, 7.43], [-7.15, 5.73, 8.29], [-5.41, 3.29, 10.05], [-10.14, 6.49, 9.42], [-5.22, 5.53, 9.61], [-3.19, 8.91, 9.28], [-3.87, 2.48, 11.5], [-8.53, 3.27, 11.31], [-6.73, 6.43, 11.48], [-9.14, 5.74, 11.54], [-10.26, 6.51, 13.43], [-5.13, 3.25, 13.43], [-3.24, 8.84, 13.43], [-5.25, 5.67, 13.43], [-9.08, 5.76, 15.3], [-6.66, 6.51, 15.35], [-4.6, 9.76, 15.35], [-3.95, 2.51, 15.4], [-5.13, 3.25, 17.28], [-10.26, 6.51, 17.28], [-5.31, 5.59, 17.28], [-3.19, 8.93, 17.28], [-3.95, 2.51, 19.16], [-4.6, 9.76, 19.21], [-6.66, 6.51, 19.21], [-9.08, 5.76, 19.26], [-10.26, 6.51, 21.13], [-5.13, 3.25, 21.13], [-3.24, 8.84, 21.13], [-5.25, 5.67, 21.13], [-9.08, 5.76, 23.01], [-6.66, 6.51, 23.06], [-4.6, 9.76, 23.06], [-3.95, 2.51, 23.11], [-5.13, 3.25, 24.99], [-10.26, 6.51, 24.99], [-5.31, 5.59, 24.99], [-3.19, 8.93, 24.99], [-3.91, 2.4, 26.76], [-4.64, 9.7, 26.95], [-6.43, 6.36, 27.21], [-9.03, 5.72, 26.94], [-3.42, 6.64, 28.52], [-5.01, 3.05, 28.83], [-3.24, 8.89, 28.9], [-5.22, 5.47, 29.26], [-1.64, 2.55, 30.86], [-4.0, 1.82, 30.55], [-8.44, 4.09, 48.4], [-7.3, 9.3, 48.63], [-12.35, 4.74, 46.39], [-9.37, 6.04, 46.27], [-8.45, 4.09, 44.01], [-7.3, 9.3, 44.01], [-12.35, 4.74, 41.71], [-9.37, 6.04, 41.71], [-8.45, 4.09, 39.42], [-7.3, 9.3, 39.42], [-12.33, 4.75, 37.08], [-9.35, 6.08, 37.06], [-8.48, 4.14, 34.78], [-7.24, 9.31, 34.79], [-11.99, 4.65, 32.19], [-9.2, 6.07, 32.02], [-2.47, 6.69, 48.4], [-5.46, 5.39, 48.63], [-6.38, 7.35, 46.39], [-3.4, 8.65, 46.27], [-2.48, 6.69, 44.01], [-5.46, 5.39, 44.01], [-6.38, 7.34, 41.71], [-3.4, 8.65, 41.71], [-2.48, 6.69, 39.42], [-5.46, 5.39, 39.42], [-6.37, 7.38, 37.13], [-3.41, 8.66, 37.16], [-2.49, 6.66, 34.94], [-5.48, 5.37, 34.87], [-6.27, 7.22, 32.58], [-3.38, 8.59, 32.77], [-0.63, 2.79, 48.4], [-3.62, 1.49, 48.63], [-4.54, 3.44, 46.39], [-1.56, 4.74, 46.27], [-0.64, 2.79, 44.01], [-3.62, 1.49, 44.01], [-4.54, 3.44, 41.71], [-1.56, 4.74, 41.71], [-0.64, 2.79, 39.42], [-3.62, 1.49, 39.42], [-4.57, 3.39, 37.13], [-1.59, 4.7, 37.14], [-0.8, 2.77, 34.75], [-3.66, 1.41, 34.84], [-4.62, 3.39, 32.69], [-1.68, 4.86, 32.45], [-12.12, 11.9, 48.4], [2.35, 4.09, 48.63], [1.43, 6.05, 46.39], [0.28, 0.83, 46.27], [-12.13, 11.9, 44.01], [2.35, 4.09, 44.01], [1.43, 6.04, 41.71], [0.28, 0.83, 41.71], [-12.13, 11.9, 39.42], [2.35, 4.09, 39.42], [1.4, 6.02, 37.13], [0.28, 0.84, 37.08], [-12.36, 11.81, 34.86], [2.16, 4.08, 34.77], [1.11, 6.09, 32.13], [-0.12, 0.63, 32.5], [-10.28, 8.0, 48.4], [-13.27, 6.69, 48.63], [-14.19, 8.65, 46.39], [-11.21, 9.95, 46.27], [-10.29, 7.99, 44.01], [-13.27, 6.69, 44.01], [-14.19, 8.65, 41.71], [-11.21, 9.95, 41.71], [-10.29, 7.99, 39.42], [-13.27, 6.69, 39.42], [-14.16, 8.63, 37.07], [-11.19, 9.97, 37.1], [-10.16, 8.06, 34.69], [-13.03, 6.75, 34.74], [-14.81, 8.32, 32.91], [-10.8, 10.36, 32.67]], "largest_force_eV_per_A": 0.032}, "run_times": ["structure search with the learned potential PET-MAD and D3 (224 atoms): 437 s on 16 vCPUs (AMD EPYC).", "r²SCAN+rVV10 potentials and edges of a bulk crystal in our DFT code, 2 runs (2 to 8 atoms): 5 to 7 s each on 16 vCPUs (AMD EPYC, Intel Xeon).", "HSE06 band edges of a bulk crystal in our DFT code, 2 runs (2 to 8 atoms): 5 to 12 s each on 16 vCPUs (AMD EPYC).", "r²SCAN+rVV10 relaxation of a slab in our DFT code, 3 runs (80 to 224 atoms): 45 to 778 s each on 16 vCPUs (AMD EPYC, Intel Xeon).", "r²SCAN+rVV10 single point of a slab in our DFT code (224 atoms): 268 s on 60 vCPUs (AMD EPYC).", "r²SCAN+rVV10 single point of a slab in our DFT code, 2 runs (80 to 144 atoms): 174 to 273 s each on 16 vCPUs (Intel Xeon)."]}